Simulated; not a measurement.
{"formula": "K2VAs2", "space_group": "Ibam", "property": "altermagnetism and spin splitting", "method": {"name": "r²SCAN+rVV10", "program": "dft", "known_error": "Its classing of a given order agreed with a second analysis for all 137 antiferromagnets in our tests, so it is as sure as the calculated order and structure."}, "notes": ["In the calculated order, spins are parallel out to 6.18 Å, and opposed in all of the V–V pairs at 7.13 Å and in half at 7.56 Å. The real crystal's pattern can be another.", "The remaining notes are on the crystal's structure and ground state.", "r²SCAN+rVV10 can choose the wrong magnetic order, or give one to a crystal that really has none."], "caution": "The crystal's structure or ground state is in some doubt; see the notes after the results.", "structure": {"cell": {"a": 7.125, "b": 13.334, "c": 6.178}, "sites": [["K", "8j", 0.1563, 0.3484, 0], ["V", "4a", 0, 0, 0.25], ["As", "8j", 0.1835, 0.0981, 0]], "relaxed_in": "r²SCAN+rVV10", "starting_structure": "a guess, made by putting other elements into another crystal's structure, and relaxing or resizing it with learned potentials"}, "values": {"is_altermagnet": false, "largest_spin_moment_within_a_sphere_μB": 1.34}, "ground_state": {"method": "r²SCAN+rVV10", "program": "dft", "energy_above_hull_meV_per_atom": 0, "magnetic_order": "antiferromagnetic"}, "notes_on_the_results": {"notes": ["It isn't an altermagnet, since a translation takes one spin's atoms to the other's, which makes the two spins' bands the same at every k-point. None of the orders that were searched is one.", "The remaining notes are on the crystal's structure and ground state.", "Calculated moments can open a gap as narrow as this crystal's in one that is really a metal, as r²SCAN's do in TaSe₂, though a real gap may also be wider."]}}